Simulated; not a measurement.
{"formula": "Sc8Ni3", "space_group": "C2/m", "property": "orbital make-up of the electronic states", "method": {"name": "r²SCAN, with Löwdin's projections of the states", "program": "our DFT code", "known_error": "In our tests on 61 crystals, our DFT code and VASP agreed within 0.05 eV on a centre and 1 point on a share nine times in ten, but another choice of orbitals often changes a share by 10 to 60% of itself, and typically moves a centre by 0.1 eV, or by 0.3 for an early metal's d and 0.7 for a metal's p."}, "notes": ["Our DFT code projects the states on free atoms' orbitals, made orthogonal by Löwdin's method, and our own script averages over energy, so counts and shares are approximate.", "A shell's centre is the mean energy of the middle 80% of its filled states, over all its element's atoms, and its marks are the means around their 10% and 90% points. Its count includes its share of the bonds, so a formally empty shell has one too.", "Energies are from the Fermi level, and states are counted down to −12 eV, or −17 for Sc 3d. A shell may have gaps between its marks, so its centre is a mean and needn't be a level. Weight in a distant band can pull a mark far out, and the centre too.", "Densities of states are of both spins, and are converged to about 5%, except beside narrow peaks and in dips. Those at the Fermi level are averaged over about 0.1 eV, so beside a steep edge they take in its tail.", "The rest of the states lies in shells that aren't named, such as most elements' outer s, or in no orbital, as between the atoms. Most metals' empty p shells aren't projected on, so their neighbours' counts and shares take in part of that weight.", "The d shell of Sc is wide enough to take in part of the neighbours' states, so its weight in the filled states and at the Fermi level can be too high."], "caution": "The crystal's structure or ground state is in some doubt; see the notes after the results.", "values": {"filled_shells": {"Sc 3d": {"electrons_per_atom": 1.9, "centre_eV": -1.35, "lower_mark_eV": -2.8, "upper_mark_eV": -0.2}, "Ni 3d": {"electrons_per_atom": 8.8, "centre_eV": -2.15, "lower_mark_eV": -2.6, "upper_mark_eV": -1.5}}, "states_at_the_fermi_level_per_eV_per_atom": 0.74, "mean_states_per_eV_per_atom_in_ranges_from_the_fermi_level": {"−1.5 to 0 eV": 0.8, "−0.3 to 0 eV": 1.07, "0 to 0.3 eV": 0.81, "0 to 1.5 eV": 1.21}, "shares_at_the_fermi_level_percent": {"Sc 3d": 67, "Ni 3d": 11, "the rest": 22}, "states_at_the_fermi_level_per_eV_per_atom_of_its_element": {"Sc 3d": 0.69, "Ni 3d": 0.3}}, "structure": {"cell": {"a": 15.67, "b": 4.658, "c": 6.208, "beta": 108.94}, "sites": [["Sc", "4i", 0.0963, 0, 0.4504], ["Sc", "4i", 0.1704, 0, 0.9726], ["Sc", "4i", 0.3024, 0, 0.6889], ["Sc", "4i", 0.4674, 0, 0.2105], ["Ni", "2a", 0, 0, 0], ["Ni", "4i", 0.3181, 0, 0.3005]], "relaxed_in": "r²SCAN", "starting_structure": "a guess, made by putting other elements into another crystal's structure, and relaxing or resizing it with learned potentials"}, "ground_state": {"method": "r²SCAN", "program": "our DFT code", "energy_above_hull_meV_per_atom": 12, "magnetic_order": "ferromagnetic", "kind_of_order_is_decided_in_this_method": false}, "notes_on_the_results": {"notes": ["Within 1.5 eV of the Fermi level the density of states, per eV and atom and averaged over about 0.1 eV, is highest (2.20) at +1.25 eV. Within 1.5 eV of the Fermi level it is lowest (0.43) at −1.35 eV.", "The remaining notes are on the crystal's structure and ground state.", "The magnetic order is undecided, since the lowest states are too close to rank with confidence. DFT often gives a metal weak moments that the real one lacks, so this one's may not be real."]}, "run_times": {"this_property": ["Our DFT code, r²SCAN single point with density of states (11 atoms, 384 k-points, 2,475-point k-mesh for the density of states, spin-polarised): 3.5 min on 16 vCPUs (AMD EPYC)."]}}